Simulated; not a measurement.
{"solid": "Nb3B4", "about": "A crystal that was tested as a rival to conductors in their atomic layer deposition. It may be unstable, or no solid at these temperatures. It was relaxed from a database's structure, with no shaking. No other forms were searched, so this needn't be the lowest or the usual one.", "method": "Plane-wave PAW DFT, with no Hubbard U or spin–orbit coupling. rev-vdW-DF2 made the structures, and the other functionals are single points on those. Each energy had a search for lower electronic states, and is extrapolated to no smearing. optB88-vdW is close kin to rev-vdW-DF2, so their agreement shows little, and RPBE has no dispersion, which leaves layered and molecular crystals strained or unbound. Every functional's thermal terms come from rev-vdW-DF2's harmonic phonons (by phonopy), at a fixed volume, with no electronic, magnetic or configurational entropy. Melting, sublimation and other changes of phase are ignored.", "lab_check": "This sort of solid hasn't been checked against measurements here.", "formation_in_eV_an_atom": {"from": "solid Nb and α-boron", "static_energy": {"rev-vdW-DF2": -0.794, "r²SCAN+rVV10": -0.853, "optB88-vdW": -0.743, "RPBE": -0.788}, "agreement_on_that": "The methods agree on the sign, and range over 0.11 eV an atom, or 14% of their mean.", "enthalpy_at_298_K": {"rev-vdW-DF2": -0.804, "r²SCAN+rVV10": -0.862, "optB88-vdW": -0.752, "RPBE": -0.797}, "free_energy_at_200_°C": {"rev-vdW-DF2": -0.783, "r²SCAN+rVV10": -0.842, "optB88-vdW": -0.732, "RPBE": -0.777}, "free_energy_at_300_°C": {"rev-vdW-DF2": -0.779, "r²SCAN+rVV10": -0.838, "optB88-vdW": -0.728, "RPBE": -0.773}, "free_energy_at_400_°C": {"rev-vdW-DF2": -0.776, "r²SCAN+rVV10": -0.834, "optB88-vdW": -0.724, "RPBE": -0.769}}, "in_rev-vdW-DF2": {"space_group": "Immm (71)", "volume_in_Å³_an_atom": 10.45, "shortest_distances_in_Å": {"B–B": 1.809, "B–Nb": 2.374, "Nb–Nb": 2.921}, "structure": {"cell": {"a_Å": 3.141, "b_Å": 3.305, "c_Å": 7.404, "alpha": 102.895, "beta": 102.247, "gamma": 90.0}, "fractional_positions": "Nb 0.3148 0.8148 0.6296; Nb 0.6852 0.1852 0.3704; Nb 0.0000 0.0000 0.0000; B 0.5642 0.5642 0.1284; B 0.4358 0.4358 0.8716; B 0.1323 0.6323 0.2645; B 0.8677 0.3677 0.7355"}, "phonons": {"atoms_in_the_supercell": 56, "highest_in_cm⁻¹_with_no_LO–TO_splitting": 741, "zero_point_energy_in_eV_an_atom": 0.079, "entropy_at_298_K_in_J/K_a_mole_of_formula_units": 101.4}}, "run_times": ["rev-vdW-DF2 relaxation of a crystal (7 atoms): 12 s on 16 vCPUs (AMD EPYC).", "rev-vdW-DF2 single point, with a search for lower electronic states (7 atoms): 21 s on 16 vCPUs (AMD EPYC).", "r²SCAN+rVV10 single point, with a search for lower electronic states (7 atoms): 33 s on 16 vCPUs (AMD EPYC).", "optB88-vdW single point, with a search for lower electronic states (7 atoms): 22 s on 16 vCPUs (AMD EPYC).", "RPBE single point, with a search for lower electronic states (7 atoms): 18 s on 16 vCPUs (AMD EPYC).", "rev-vdW-DF2 forces for phonopy's finite displacements, in the DFT code (56 atoms): 163 s on 16 vCPUs (AMD EPYC)."]}